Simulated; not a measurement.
{"reaction": "Cu(P(CH3)3)Cp + CH3OH → Cu(P(CH3)3)(CH3O) + CpH", "what": "Protolysis in the gas: the CH3O of CH3OH takes the place of Cp on Cu, and that leaves with its H.", "abbreviations": {"CpH": "cyclopentadiene, C5H6", "Cp": "cyclopentadienyl, C5H5"}, "about": "One reaction of two uncharged molecules in the gas. The first is a precursor for atomic layer or chemical vapour deposition, a fragment of one or the product of its earlier exchanges, and the other a co-reactant, etchant, by-product or radical that it may meet. Such reactions run where doses overlap, and are only analogues of those on a surface. The reaction was listed by rule, so the same pair may react faster in another way, and its molecules may never have been made. Each is taken as a monomer, though some, such as BH3 and many of Al's, dimerise. Formulas show which atoms are joined, and no multiple bonds.", "method": {"program": "PySCF 2.15.1, in Gaussian basis sets with density fitting. Elements beyond Kr have scalar-relativistic core potentials, and lighter ones no relativity.", "search": "The learned potential OrbMol-v2 searched each molecule's shapes, conformers and spins. It sought the path from random guesses with the bonds half made, and by drawing the free molecules together, and followed each saddle down on both sides. Isomers of one complex are taken to interconvert freely.", "structures": "The lowest few forms of each molecule and the lowest path's saddles were relaxed in ωB97X-D3(BJ), in def2-TZVP with def2-SVP on C and H. So were that path's intermediates, and the reactants' complex and the deepest one where the potential binds them by over 34 kJ/mol, in one whole spin. That functional also gave the harmonic vibrations (by finite differences), the dipoles, the Mayer bond orders and the Hirshfeld charges, whose free atoms are spherical, spin-restricted Hartree–Fock ones.", "energies": "Single points on those structures in def2-TZVPD, with no counterpoise correction. ωB97M-V is the main method, and each molecule has the spin that is lowest in it. Open shells are unrestricted, and so is a singlet saddle, pair's complex or molecule with a partly filled d shell, where ωB97X-D3(BJ) finds that lower. Those states were tested for stability only in that functional, from which the others start. The d⁰ molecules of Cr, Ru and Os were tested too, unless a doubt says otherwise, but are taken as open shells only where all four functionals prefer that by 8 kJ/mol or more, since exact exchange favours it. Other singlet molecules are restricted and untested. r²SCAN has no exact exchange, and usually puts barriers too low. Spin–orbit coupling is left out, but for the levels of free O, OH and halogen atoms, which are from separate first-order PBE0 runs in our DFT code.", "thermal_terms": "Ideal gases at 1 bar, of rigid rotors with unscaled harmonic vibrations, each in one conformer. The entropy of modes under about 100 cm⁻¹ is damped by Grimme's formula. All the methods share these terms.", "rates": "Transition-state theory from the free reactants over each saddle, with Eckart's tunnelling. That is in series with their meeting, as hard spheres 5 Å across, and with the products' parting, by detailed balance with such a meeting (or for a single product, with its falling apart at kT/h). They're forward rates, in the limit of high pressure, with any complex in a steady state. An error of 10 kJ/mol changes one eightfold at 300 °C. The shared entropies' error can be tenfold too, and isn't in the spread."}, "known_errors": ["Against measurements on small molecules, ωB97M-V missed three of our five marks. Its reaction enthalpies are off by 7 kJ/mol on average (8%) in 27 cases with no transition metal, which passed, and by 20 (24%) in 14 with one, which missed. Its 16 rates of abstraction are off threefold on average, which passed. Its 12 other rates are off twentyfold, and their changes between like cases by 106%, which missed. The worst are its only two of transition metals: Ti(NMe2)4 with NH3 is ten million times too slow, for no known reason, and Fe(CO)4 with H2, which changes spin, 20,000 times too fast. Its 20 activation energies are off by 7 kJ/mol (42%), which missed. In that order CCSD(T), which lacks that Ti case, is off by 6%, 16%, elevenfold, eightfold and 21%. Four more cases have no calculated rate. Nearly all the rates are of silanes and germanes, and none is of Mo, W, Ru, Rh or Ir, nor of an exchange between centres, a silylation, an addition to an oxo or a transfer of O.", "In 47 random cases with a rate, most of them small, a separate search from other random starts gave one over ten times higher in 1 (2%), by 300,000 times, and over ten times lower in 2.", "DFT refines only the potential's lowest saddle for a stage, unless that fails. "], "molecules": {"Cu(P(CH3)3)Cp": {"spin": "singlet", "reacting_bonds": ["Cu–C 2.22 Å, order 0.27; summed over that group's 5 donor atoms, 1.34"], "charges_e": ["Cu +0.28"], "dipole_D": 5.79, "symmetry_number": 1}, "CH3OH": {"spin": "singlet", "reacting_bonds": ["H–O 0.96 Å, order 0.98"], "dipole_D": 1.78, "symmetry_number": 1}, "Cu(P(CH3)3)(CH3O)": {"spin": "singlet", "reacting_bonds": ["Cu–O 1.80 Å, order 0.87"], "charges_e": ["Cu +0.25"], "dipole_D": 8.01, "symmetry_number": 1}, "CpH": {"spin": "singlet", "reacting_bonds": ["H–C 1.11 Å, order 0.92"], "dipole_D": 0.49, "symmetry_number": 2}}, "reaction_enthalpy_at_298_K_kJ_mol": {"ωB97M-V": 80.6, "PW6B95-D3(BJ)": 86.4, "PBE0-D3(BJ)": 80.8, "r²SCAN-D4": 79.3, "range": "7.1 kJ/mol, 9% of their mean size", "signs": "agree"}, "of_which_zero_point_kJ_mol": -1.6, "reaction_entropy_at_298_K_J_mol_K": 23.3, "ωB97M-V_reaction_free_energy_at_1_bar_kJ_mol": {"100 °C": 72.1, "200 °C": 70.1, "300 °C": 68.2, "400 °C": 66.4}, "paths": [{"whole_spin": "singlet", "tries": 160, "path": "The lowest found. A lower one may exist.", "stages": [{"saddle_between": "the reactants' complex and the products' complex, by descents on the potential, whose saddle is like this one", "imaginary_mode_cm-1": "762i", "enthalpy_over_the_free_reactants_at_298_K_kJ_mol": {"ωB97M-V": 61.2, "PW6B95-D3(BJ)": 63.4, "PBE0-D3(BJ)": 47.5, "r²SCAN-D4": 40.1, "range": "23.3 kJ/mol, 44% of their mean size", "signs": "agree"}, "of_which_zero_point_kJ_mol": -8.0, "entropy_at_298_K_J_mol_K": -167.3, "parting": ["Cu–C 2.48 Å, order 0.15; summed over that group's 5 donor atoms, 0.37", "H–O 1.39 Å, order 0.27"], "forming": ["Cu–O 1.90 Å, order 0.58", "H–C 1.28 Å, order 0.61"], "charge_on_the_first_reactants_atoms_e": 0.24, "structure_Å": "Cu 0.00 0.00 0.00; C -2.20 1.89 1.69; H -1.66 2.78 1.34; H -3.26 2.16 1.87; H -1.74 1.57 2.64; P -2.04 0.56 0.47; C -3.15 -0.73 1.13; H -3.21 -1.55 0.40; H -4.16 -0.33 1.32; H -2.73 -1.13 2.06; C -2.98 1.21 -0.95; H -4.00 1.52 -0.66; H -2.45 2.07 -1.38; H -3.06 0.43 -1.73; C 1.88 1.68 -1.22; H 1.81 1.66 -2.31; C 2.90 1.00 -0.43; H 3.92 0.86 -0.81; C 2.63 1.37 0.96; H 3.23 1.06 1.82; C 1.44 2.06 1.01; H 0.94 2.41 1.91; C 0.97 2.26 -0.36; H 0.08 2.83 -0.65; C 1.84 -2.11 0.63; H 2.36 -1.62 1.48; H 2.54 -2.86 0.20; H 0.98 -2.67 1.05; O 1.44 -1.19 -0.35; H 2.36 -0.16 -0.44"}], "lowest_complexes_found": [{"what": "the products' complex", "enthalpy_over_the_free_reactants_at_298_K_kJ_mol": {"ωB97M-V": 46.4, "PW6B95-D3(BJ)": 53.0, "PBE0-D3(BJ)": 38.0, "r²SCAN-D4": 19.9, "range": "33.1 kJ/mol, 84% of their mean size", "signs": "agree"}, "entropy_at_298_K_J_mol_K": -158.7, "parting": ["Cu–C 2.04 Å, order 0.53; summed over that group's 5 donor atoms, 1.08", "H–O 3.23 Å, order 0.00"], "forming": ["Cu–O 1.88 Å, order 0.67", "H–C 1.10 Å, order 0.92"], "charge_on_the_first_reactants_atoms_e": 0.42}]}], "rates": {"°C": [100, 200, 300, 400], "log10_rate_constant_cm3_per_molecule_and_s": {"ωB97M-V": [-23.8, -21.9, -20.6, -19.7], "PW6B95-D3(BJ)": [-24.1, -22.1, -20.8, -19.9], "PBE0-D3(BJ)": [-21.9, -20.4, -19.4, -18.6], "r²SCAN-D4": [-20.9, -19.6, -18.7, -18.1], "range": [3.2, 2.5, 2.1, 1.8]}, "ωB97M-V_log10_chance_per_collision": [-14.4, -12.6, -11.3, -10.4], "ωB97M-V_limited_at_300_°C_by": "a saddle", "ωB97M-V_tunnelling_factor_at_the_highest_saddle": [1.0, 1.0, 1.0, 1.0]}, "run_times": ["search over shapes, conformers and spins, with the learned potential OrbMol-v2, 4 runs (6 to 24 atoms): 12 to 81 s each on 4 vCPUs (AMD EPYC, Intel Xeon).", "ωB97X-D3(BJ) relaxations and vibrations, and single points in four functionals, in PySCF, 2 runs (19 to 24 atoms): 899 to 1,854 s each on 8 vCPUs (AMD EPYC).", "ωB97X-D3(BJ) relaxations and vibrations, and single points in four functionals, in PySCF, 2 runs (6 to 11 atoms): 31 to 154 s each on 4 vCPUs (AMD EPYC).", "search for a reaction's path, with the learned potential OrbMol-v2, 2 runs (30 atoms): 1,255 to 1,750 s each on 16 vCPUs (AMD EPYC).", "ωB97X-D3(BJ) saddle search and vibrations, and single points in four functionals, in PySCF (30 atoms): 2,825 s on 16 vCPUs (AMD EPYC).", "ωB97X-D3(BJ) relaxation of a complex, its vibrations, and single points in four functionals, in PySCF (30 atoms): 2,904 s on 16 vCPUs (AMD EPYC)."]}